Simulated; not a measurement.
{"formula": "Ba2BiCmO6", "space_group": "P2_1/c", "property": "orbital make-up of the electronic states", "method": {"name": "r²SCAN, with Löwdin's projections of the states", "program": "our DFT code", "known_error": "In our tests on 61 crystals, our DFT code and VASP agreed within 0.05 eV on a centre and 1 point on a share nine times in ten, but another choice of orbitals often changes a share by 10 to 60% of itself, and typically moves a centre by 0.1 eV, or by 0.3 for an early metal's d and 0.7 for a metal's p."}, "notes": ["Our DFT code projects the states on free atoms' orbitals, made orthogonal by Löwdin's method, and our own script averages over energy, so counts and shares are approximate.", "A shell's centre is the mean energy of the middle 80% of its filled states, over all its element's atoms, and its marks are the means around their 10% and 90% points. Its count includes its share of the bonds, so a formally empty shell has one too.", "What a shell has below the lowest energy that is counted, as in the 2s bands of N, O and F, is left out, so its count can be short.", "Energies are from the valence-band top, and states are counted down to −12 eV, or −17 for Ba 5p and Bi 6s. A shell may have gaps between its marks, so its centre is a mean and needn't be a level. Weight in a distant band can pull a mark far out, and the centre too.", "In reality the 5f states of Cm are much changed by spin–orbit coupling and by correlation, which are left out, so their figures are only a rough guide.", "The shares of the highest filled and the lowest empty state are means over any states that are degenerate with them. Those within 0.3 eV can differ, since a flatter band nearby can outweigh that state.", "The rest of the states lies in shells that aren't named, such as most elements' outer s, or in no orbital, as between the atoms. Most metals' empty p shells aren't projected on, so their neighbours' counts and shares take in part of that weight.", "The empty d shell of Ba is projected on for the shares, and not for the counts.", "The d shells of Ba and Cm are wide enough to take in part of the neighbours' states, so their weight in the filled states can be too high.", "These states are calculated without spin–orbit coupling, which would split Ba 5p and Bi 6p.", "The remaining notes are on the crystal's structure and ground state.", "Nearly all the compounds of Cm from which the hull is built are copies of like elements' compounds, so a missing competing phase is likelier than usual.", "The ground state's band edges weren't searched for again with spin–orbit coupling, so its gap with that may be too wide. The ground state's two gaps alone don't show whether spin–orbit coupling has inverted the bands.", "With spin–orbit coupling a gap in r²SCAN is usually too narrow, unless the bands are inverted, so it needn't be nearer the real one than the gap without.", "r²SCAN can choose the wrong magnetic order, or give one to a crystal that really has none."], "structure": {"cell": {"a": 6.189, "b": 6.148, "c": 10.637, "beta": 125.28}, "sites": [["Ba", "4e", 0.2435, 0.0096, 0.7488], ["Bi", "2a", 0, 0, 0], ["Cm", "2d", 0.5, 0, 0.5], ["O", "4e", 0.1895, 0.2453, 0.464], ["O", "4e", 0.2155, 0.7285, 0.4641], ["O", "4e", 0.3058, 0.006, 0.2392]], "relaxed_in": "r²SCAN", "starting_structure": "a guess, made by putting other elements into another crystal's structure, with its cell estimated from like compounds, by learned potentials and a fit to DFT's volumes"}, "values": {"filled_shells": {"Ba 5p": {"electrons_per_atom": 5.9, "centre_eV": -11.89, "lower_mark_eV": -12.1, "upper_mark_eV": -11.4}, "Bi 6s": {"electrons_per_atom": 1.0, "centre_eV": -9.41, "lower_mark_eV": -9.8, "upper_mark_eV": -8.0}, "Bi 6p": {"electrons_per_atom": 1.1, "centre_eV": -4.81, "lower_mark_eV": -5.2, "upper_mark_eV": -3.8}, "Cm 6d": {"electrons_per_atom": 1.3, "centre_eV": -3.35, "lower_mark_eV": -6.4, "upper_mark_eV": -2.4}, "Cm 5f": {"electrons_per_atom": 7.1, "centre_eV": -1.12, "lower_mark_eV": -2.7, "upper_mark_eV": -0.4}, "O 2p": {"electrons_per_atom": 5.0, "centre_eV": -2.72, "lower_mark_eV": -4.9, "upper_mark_eV": -1.6}}, "shares_within_0.3_eV_of_the_valence_band_top_percent": {"Cm 5f": 62, "O 2p": 34, "Ba 5d": 1, "Bi 6p": 1, "the rest": 2}, "shares_within_0.3_eV_of_the_conduction_band_bottom_percent": {"O 2p": 45, "Bi 6s": 28, "Cm 6d": 8, "Cm 5f": 2, "Ba 5d": 1, "the rest": 15}, "shares_of_the_highest_filled_state_percent": {"Cm 5f": 56, "O 2p": 41, "Ba 5d": 1, "the rest": 2}, "shares_of_the_lowest_empty_state_percent": {"O 2p": 43, "Bi 6s": 25, "Cm 6d": 1, "the rest": 30}}, "ground_state": {"method": "r²SCAN", "program": "our DFT code", "energy_above_hull_meV_per_atom": 0, "magnetic_order": "antiferromagnetic"}, "notes_on_the_results": {"notes": ["The highest energy at which Ba 5p holds most of the states is −11.74 eV, and the next band begins 1.95 eV above that.", "The remaining notes are on the crystal's structure and ground state.", "At its size, the gap in r²SCAN is typically 20 to 40% too narrow, by our tests, and can be under half the real one."]}, "run_times": {"this_property": ["Our DFT code, r²SCAN single point with density of states, 2 runs (40 atoms, 3×3×3 k-mesh, 7×7×7 k-mesh for the density of states, spin-polarised): 8.3 to 17 min each on 16 vCPUs (Intel Xeon).", "Of these, the runs added for the analysis of the shells (methods run: r²SCAN) used 4.6 vCPU-hours.", "Of these, the runs added for the analysis of the band edges (methods run: r²SCAN) used 2.2 vCPU-hours.", "A calculation may also rest on runs that weren't added for it."]}}